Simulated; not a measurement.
{"formula": "Y6Ru5Pd", "space_group": "Immm", "property": "orbital make-up of the electronic states", "method": {"name": "r²SCAN, with Löwdin's projections of the states", "program": "our DFT code", "known_error": "In our tests on 61 crystals, our DFT code and VASP agreed within 0.05 eV on a centre and 1 point on a share nine times in ten, but another choice of orbitals often changes a share by 10 to 60% of itself, and typically moves a centre by 0.1 eV, or by 0.3 for an early metal's d and 0.7 for a metal's p."}, "notes": ["Our DFT code projects the states on free atoms' orbitals, made orthogonal by Löwdin's method, and our own script averages over energy, so counts and shares are approximate.", "A shell's centre is the mean energy of the middle 80% of its filled states, over all its element's atoms, and its marks are the means around their 10% and 90% points. Its count includes its share of the bonds, so a formally empty shell has one too.", "Energies are from the Fermi level, and states are counted down to −12 eV, or −17 for Y 4d. A shell may have gaps between its marks, so its centre is a mean and needn't be a level. Weight in a distant band can pull a mark far out, and the centre too.", "Densities of states are of both spins, and are converged to about 5%, except beside narrow peaks and in dips. Those at the Fermi level are averaged over about 0.1 eV, so beside a steep edge they take in its tail.", "The rest of the states lies in shells that aren't named, such as most elements' outer s, or in no orbital, as between the atoms. Most metals' empty p shells aren't projected on, so their neighbours' counts and shares take in part of that weight.", "The d shell of Y is wide enough to take in part of the neighbours' states, so its weight in the filled states and at the Fermi level can be too high."], "structure": {"cell": {"a": 4.818, "b": 6.83, "c": 14.421}, "sites": [["Y", "4g", 0, 0.244, 0], ["Y", "8l", 0, 0.2532, 0.3311], ["Ru", "2b", 0, 0.5, 0.5], ["Ru", "4i", 0, 0, 0.1658], ["Ru", "4j", 0.5, 0, 0.3337], ["Pd", "2c", 0.5, 0.5, 0]], "relaxed_in": "r²SCAN", "starting_structure": "a guess, made by putting other elements into a known structure and scaling its cell"}, "values": {"filled_shells": {"Y 4d": {"electrons_per_atom": 2.0, "centre_eV": -1.89, "lower_mark_eV": -3.3, "upper_mark_eV": -0.5}, "Ru 4d": {"electrons_per_atom": 7.5, "centre_eV": -1.47, "lower_mark_eV": -2.6, "upper_mark_eV": -0.6}, "Pd 4d": {"electrons_per_atom": 9.3, "centre_eV": -3.34, "lower_mark_eV": -3.7, "upper_mark_eV": -2.1}}, "states_at_the_fermi_level_per_eV_per_atom": 0.53, "mean_states_per_eV_per_atom_in_ranges_from_the_fermi_level": {"−1.5 to 0 eV": 1.56, "−0.3 to 0 eV": 0.52, "0 to 0.3 eV": 0.5, "0 to 1.5 eV": 0.43}, "shares_at_the_fermi_level_percent": {"Ru 4d": 39, "Y 4d": 36, "Pd 4d": 2, "the rest": 23}, "states_at_the_fermi_level_per_eV_per_atom_of_its_element": {"Y 4d": 0.38, "Ru 4d": 0.49, "Pd 4d": 0.15}}, "ground_state": {"method": "r²SCAN", "program": "our DFT code", "energy_above_hull_meV_per_atom": 22, "magnetic_order": "none"}, "notes_on_the_results": {"notes": ["Within 1.5 eV of the Fermi level the density of states, per eV and atom and averaged over about 0.1 eV, is highest (2.51) at −1.35 eV. It stays above half of that from −2.58 to −0.43 eV, which reaches beyond those 1.5 eV. Within 1.5 eV of the Fermi level it is lowest (0.28) at +0.60 eV."]}, "run_times": {"this_property": ["Our DFT code, r²SCAN single point with density of states (12 atoms, 8×8×8 k-mesh, 15×15×15 k-mesh for the density of states): 1.7 min on 16 vCPUs (Intel Xeon)."]}}